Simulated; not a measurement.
{"formula": "FrHgCmSe3", "space_group": "Cmcm", "property": "magnetic ordering temperature, exchange couplings and magnons", "method": {"name": "r²SCAN+rVV10 fit to collinear orders' energies, with a classical Monte Carlo", "program": "The DFT code and UppASD 6.0.2", "known_error": "Our tests had too few crystals with such spins to give its error."}, "notes": ["The couplings are from the energies of collinear orders, with the relaxed crystal held. 12 runs were made, in cells of up to 24 atoms. The k-meshes have 12 to 24 points.", "The Curie–Weiss temperature is much rougher than an ordering temperature, and can have the wrong sign where couplings compete.", "With the same couplings, quantum spins S would have mean-field and Curie–Weiss temperatures (S + 1)/S times as large as these classical ones.", "The remaining notes are on the crystal's structure and ground state.", "Nearly all the compounds of Cm and Fr from which the hull is built are copies of like elements' compounds, so a missing competing phase is likelier than usual.", "The gap in r²SCAN+rVV10 is typically 20 to 30% too narrow, by our tests.", "With spin–orbit coupling a gap in r²SCAN+rVV10 is usually too narrow, so it needn't be nearer the real one than the gap without.", "r²SCAN+rVV10 can choose the wrong magnetic order, or give one to a crystal that really has none."], "caution": "Some of these results are doubtful; see the notes after them.", "structure": {"cell": {"a": 4.309, "b": 16.11, "c": 11.194}, "sites": [["Fr", "4c", 0, 0.2575, 0.25], ["Hg", "4c", 0, 0.548, 0.25], ["Cm", "4a", 0, 0, 0], ["Se", "4c", 0, 0.9418, 0.25], ["Se", "8f", 0, 0.3781, 0.5434]], "relaxed_in": "r²SCAN+rVV10", "starting_structure": "a guess, made by putting other elements into another crystal's structure, with its cell estimated from like compounds, by learned potentials and a fit to DFT's volumes"}, "values": {"neel_temperature_K": null}, "ground_state": {"method": "r²SCAN+rVV10", "program": "dft", "energy_above_hull_meV_per_atom": 0, "magnetic_order": "antiferromagnetic"}, "notes_on_the_results": {"notes": ["Because of the f moments of Cm, none of the figures below is given as a value.", "They are fitted to E = −Σ J e·e over pairs of unit vectors, so a positive J favours parallel spins. There are 4 couplings, out to 8.3 Å, which take in those of longer bonds. Of the couplings, 2 are too small to tell from none, and taken as none. The model lacks a coupling between spins two steps apart along a row of neighbours, at 8.6 Å, which no order in a merely doubled cell can show. The fit misses the energies by 0.20 meV per spin, where those energies span 7.4 meV per spin. So large a misfit could hide weak couplings that matter, so the results are rough. The spins are Cm 7.0 μB, by the orders' net moments. Spin–orbit coupling is left out, and the functional describes the f moments of Cm badly, so what follows may be far from the truth.", "The chief couplings in meV, each with the first atom's number of such neighbours and how their spins lie: Cm–Cm −2.44 (2 at 4.31 Å, opposed), −1.31 (2 at 5.60 Å, opposed).", "All of one atom's couplings add up to: Cm +7.49 meV. In such a sum each counts as positive where it favours this order. In the model, parallel spins lie 7.5 meV per spin above this order, with the structure held.", "In the model this order is stable against every small turn, so no spiral, canting or other order lies lower. But the coupling that the model lacks, two steps along a row, can turn such an order into a spiral, and usually lowers the ordering temperature. So a spiral isn't ruled out for the crystal.", "In a classical Monte Carlo (UppASD) it orders at 12 K, against 29 K in mean field. In one direction its order has next to no stiffness, since its layers or chains are hardly coupled or since couplings cancel, and a lone layer or chain of such spins never quite orders. So the Monte Carlo's figure is only an estimate: the temperature at which the order spreads across the finite sample that was simulated, or across one of its layers. Whether and where the real crystal orders would depend on its anisotropy and on quantum fluctuations, which are left out. The Curie–Weiss temperature is −29 K for these classical spins.", "Magnons, by UppASD's linear spin-wave theory without anisotropy: their band is 2.1 meV wide, and long waves travel at 1.1 km/s in the fastest direction. The long waves' speed in the slowest direction couldn't be settled.", "The remaining notes are on the crystal's structure and ground state.", "The ground state's band edges weren't searched for again with spin–orbit coupling, so its gap with that may be too wide."]}, "run_times": {"this_property": ["r²SCAN+rVV10 single point, 7 runs (24 atoms, spin-polarised): from 46 s (24 k-points) to 2.9 min (15 k-points) on 16 vCPUs, summing to 12 min.", "r²SCAN+rVV10 single point, 5 runs (spin-polarised): from 2.8 min (12 atoms, 24 k-points) to 19 min (24 atoms, 12 k-points) on 4 vCPUs (Intel Xeon), summing to 47 min.", "UppASD, classical Heisenberg Monte Carlo temperature scan with the model's ground state and spin waves (4 spins and 8 couplings per cell, supercells of some thousands of spins): 60 s on 16 vCPUs (AMD EPYC).", "Together these used 6.5 vCPU-hours."]}}